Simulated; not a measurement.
{"formula": "RhPtGa", "space_group": "Pnma", "property": "orbital make-up of the electronic states", "method": {"name": "r²SCAN, with Löwdin's projections of the states", "program": "our DFT code", "known_error": "In our tests on 61 crystals, our DFT code and VASP agreed within 0.05 eV on a centre and 1 point on a share nine times in ten, but another choice of orbitals often changes a share by 10 to 60% of itself, and typically moves a centre by 0.1 eV, or by 0.3 for an early metal's d and 0.7 for a metal's p."}, "notes": ["Our DFT code projects the states on free atoms' orbitals, made orthogonal by Löwdin's method, and our own script averages over energy, so counts and shares are approximate.", "A shell's centre is the mean energy of the middle 80% of its filled states, over all its element's atoms, and its marks are the means around their 10% and 90% points. Its count includes its share of the bonds, so a formally empty shell has one too.", "Energies are from the Fermi level, and states are counted down to −12 eV, or −17 for Ga 4s and Ga 4p. A shell may have gaps between its marks, so its centre is a mean and needn't be a level. Weight in a distant band can pull a mark far out, and the centre too.", "Densities of states are of both spins, and are converged to about 5%, except beside narrow peaks and in dips. Those at the Fermi level are averaged over about 0.1 eV, so beside a steep edge they take in its tail.", "The rest of the states lies in shells that aren't named, such as most elements' outer s, or in no orbital, as between the atoms. Most metals' empty p shells aren't projected on, so their neighbours' counts and shares take in part of that weight.", "These states are calculated without spin–orbit coupling, which would split Pt 5d."], "caution": "The crystal's structure or ground state is in some doubt; see the notes after the results.", "values": {"filled_shells": {"Rh 4d": {"electrons_per_atom": 8.3, "centre_eV": -2.38, "lower_mark_eV": -5.1, "upper_mark_eV": -0.6}, "Pt 5d": {"electrons_per_atom": 8.9, "centre_eV": -3.63, "lower_mark_eV": -5.8, "upper_mark_eV": -1.3}, "Ga 4s": {"electrons_per_atom": 1.1, "centre_eV": -7.57, "lower_mark_eV": -9.6, "upper_mark_eV": -2.4}, "Ga 4p": {"electrons_per_atom": 2.1, "centre_eV": -4.37, "lower_mark_eV": -7.5, "upper_mark_eV": -1.3}}, "states_at_the_fermi_level_per_eV_per_atom": 0.51, "mean_states_per_eV_per_atom_in_ranges_from_the_fermi_level": {"−1.5 to 0 eV": 1.0, "−0.3 to 0 eV": 0.6, "0 to 0.3 eV": 0.59, "0 to 1.5 eV": 0.37}, "shares_at_the_fermi_level_percent": {"Rh 4d": 60, "Pt 5d": 26, "Ga 4p": 7, "Ga 4s": 2, "the rest": 4}, "states_at_the_fermi_level_per_eV_per_atom_of_its_element": {"Rh 4d": 0.92, "Pt 5d": 0.39, "Ga 4s": 0.035, "Ga 4p": 0.11}}, "structure": {"cell": {"a": 5.44, "b": 4.054, "c": 7.778}, "sites": [["Rh", "4c", 0.0388, 0.25, 0.216], ["Pt", "4c", 0.1667, 0.25, 0.5682], ["Ga", "4c", 0.1893, 0.25, 0.8965]], "relaxed_in": "r²SCAN", "starting_structure": "a guess, made by putting other elements into another crystal's structure, and relaxing or resizing it with learned potentials"}, "ground_state": {"method": "r²SCAN", "program": "our DFT code", "energy_above_hull_meV_per_atom": 0, "magnetic_order": "ferromagnetic"}, "notes_on_the_results": {"notes": ["Within 1.5 eV of the Fermi level the density of states, per eV and atom and averaged over about 0.1 eV, is highest (1.43) at the lower end of that range. Within 1.5 eV of the Fermi level it is lowest (0.18) at +1.35 eV.", "The remaining notes are on the crystal's structure and ground state.", "DFT often gives a metal weak moments that the real one lacks, so this one's may not be real.", "Spin–orbit coupling takes the ground state's density of states at the Fermi level from 0.51 to 0.61 per eV per atom."]}, "run_times": {"this_property": ["Our DFT code, r²SCAN single point with density of states (12 atoms, 315 k-points, 1,728-point k-mesh for the density of states, spin-polarised): 70 s on 16 vCPUs (AMD EPYC)."]}}